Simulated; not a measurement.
{"title": "P dissolved in RhAl, between its sites and at its vacancies", "series": ["Light impurities in RhAl, at Al vacancies", "Light impurities in RhAl, at Rh vacancies", "Light impurities in RhAl, between the sites", "P in intermetallic compounds, at vacancies", "P in intermetallic compounds, between the sites"], "method": "Plane-wave PAW DFT in VASP 6.6.1, in a neutral periodic cell of the ideal crystal, of fixed size, with no spin–orbit coupling. The supercells have no spin, though PBEsol tested the guest's main structures for a moment. The learned potentials PET-OMat-S 1.0 and PET-MAD-S 1.6 proposed structures and shaped the optimiser's steps, and give none of the values. r²SCAN relaxed them with quicker settings: a coarse 2×2×2 k-mesh, a smearing of 0.2 eV, a cutoff of 400 eV, and softer PAW datasets, some with fewer semicore shells. Those also gave the guest's force constants, by central differences with the host held still. Its final energies are single points at 500 eV, with the recommended or harder datasets, on a 5×5×5 mesh in the coarse mesh's density (Harris's energy), extrapolated from a smearing of 0.1 eV to none. For those each structure was given any symmetry that it had within 0.1 Å, and stretched to those datasets' lattice, which was relaxed at 800 eV. r²SCAN+rVV10, PBEsol and RPBE gave single points at those structures on the coarse mesh, stretched to each one's own lattice (for r²SCAN+rVV10 only to first order, by the pressure), and take r²SCAN's correction for the mesh and its force constants. Each relaxed its own gases and elements.", "search": "Each potential relaxed the guest from starts all over the crystal and within 2.8 Å of each vacancy, and shook the lowest forms. Forms with a neighbour of another element in the vacancy, and the guest at that neighbour's site, were also sought. r²SCAN screened the unlike low ones by single points, and relaxed the likeliest. A lower form can be missed, and the guest meets no other defect or guest. Twenty random cases were searched again, harder and from another seed but with the same potentials. They gave no lower interstitial, and one trap that was 0.04 eV lower. ", "definitions": "A solution energy is that of putting one guest atom in the crystal, in the lowest form found, and is positive where that costs energy. It's static unless it has the zero-point energies, of the guest and the gas alone. At a vacancy the guest may take the empty site or lie beside it, and the removed atom joins its own pure element (face-centred cubic Al; face-centred cubic Rh), so those energies are lower in a crystal that is poor in that element, and the sites are not for one equilibrium. A binding energy is that gained when an interstitial guest meets a vacancy that is already there. A solubility is the guests per host atom in equilibrium with 1 bar of each named gas, for an ideal gas and guests that don't meet. Above about −2 it only says how far the guest's activity must fall for the solution to be dilute, and any compound that the guest forms with the host would cap it. Values at a temperature count the guest's own harmonic vibrations and its equivalent places, but not the host's vibrations, expansion, melting or changes of phase, which can be worth a decade or two. A relaxation volume is the defect's swelling of the crystal at a fixed shape: the rise in the cell's pressure times its volume, over the bulk modulus for an even scaling of the perfect crystal. A free crystal's can differ much where the crystal is anisotropic or its atoms shift under pressure, and a small one even in sign. The strain energy is roughly what the even swelling would release, and hasn't been taken off.", "known_errors": "We found no sound measurement for this sort of guest and host, so these values are unchecked. In tests, a still finer mesh moved solution and binding energies by up to 0.07 eV (6%) in eight cases, harder datasets at 600 eV by up to 0.04 eV (1%) in six, and a self-consistent density moved five solution energies by up to 0.03 eV (1%). Seventeen metals' vacancies were within 3% of a second program's. The fine mesh's own correction can be 0.6 eV (20 to 60%), so the other methods, which borrow it, aren't wholly independent. The cell's size wasn't tested. Relaxation volumes come from the coarse mesh, and were up to 12% off for five interstitials, and probably about 20% for copper's vacancy, though one doubtful test gave 50%.", "doubts": ["Some of these results are doubtful; see the notes after them."], "host": {"name": "RhAl", "structure": "CsCl type", "space_group": "Pm-3m (221)", "r²SCAN lattice constants, Å": [2.979, 2.979, 2.979], "r²SCAN bulk modulus, under a uniform stretch with no relaxation, GPa": 214, "supercell": "108 sites, about 13 Å or more from their images", "formation energy, eV per atom": {"r²SCAN": -1.17, "r²SCAN+rVV10": -1.16, "PBEsol": -1.09, "RPBE": -1.07}, "r²SCAN mean Bader charges, e": {"Rh": -2.08, "Al": 2.08}}, "forms": {"as an interstitial": {"solution energy, eV": {"from P₂ gas": {"static": {"r²SCAN": 4.91, "r²SCAN+rVV10": 4.84, "PBEsol": 4.32, "RPBE": 4.44}, "with zero-point energies": {"r²SCAN": 4.96, "r²SCAN+rVV10": 4.9, "PBEsol": 4.38, "RPBE": 4.5}}, "from PH₃, leaving H₂": {"static": {"r²SCAN": 5.88, "r²SCAN+rVV10": 5.82, "PBEsol": 5.39, "RPBE": 5.25}, "with zero-point energies": {"r²SCAN": 5.72, "r²SCAN+rVV10": 5.66, "PBEsol": 5.24, "RPBE": 5.1}}}, "agreement": "r²SCAN, r²SCAN+rVV10, PBEsol and RPBE put the static solution energy from P₂ gas from 4.32 to 4.91 eV, a spread of 12% of r²SCAN's value.", "log₁₀ of the solubility in this form": {"under P₂": {"100 °C": {"r²SCAN": -71.1, "r²SCAN+rVV10": -70.2, "PBEsol": -63.1, "RPBE": -64.8}, "400 °C": {"r²SCAN": -41.3, "r²SCAN+rVV10": -40.8, "PBEsol": -36.9, "RPBE": -37.8}, "800 °C": {"r²SCAN": -27.4, "r²SCAN+rVV10": -27.1, "PBEsol": -24.7, "RPBE": -25.3}}, "under PH₃ and H₂": {"100 °C": {"r²SCAN": -77.4, "r²SCAN+rVV10": -76.6, "PBEsol": -70.8, "RPBE": -69.0}, "400 °C": {"r²SCAN": -42.4, "r²SCAN+rVV10": -41.9, "PBEsol": -38.7, "RPBE": -37.7}, "800 °C": {"r²SCAN": -26.0, "r²SCAN+rVV10": -25.7, "PBEsol": -23.7, "RPBE": -23.1}}}, "r²SCAN's lowest form": {"form": "The guest lies 1.58 Å from the nearest site, which is one of Al.", "guest's nearest atoms' distances, Å": {"Al": [2.12, 2.13], "Rh": [2.17, 2.18, 2.47, 2.47]}, "guest's Bader charge, e": -1.17, "guest's Bader volume, Å³": 15.1, "quanta of the guest's vibrations, meV": [43, 58, 62], "relaxation volume, Å³": 25.2, "strain energy of the fixed cell, eV": 0.3, "atoms around the guest (x y z from it, Å)": "Al -0.65 0.00 2.02; Al -0.65 0.00 -2.02; Rh 1.08 -1.89 0.00; Rh 1.08 1.89 0.00; Rh -1.96 1.50 0.00; Rh -1.96 -1.50 0.00; Al 2.39 0.00 -1.44; Al 2.39 0.00 1.44; Al -0.53 -3.04 -1.54; Al -0.53 -3.04 1.54; Al -0.53 3.04 -1.54; Al -0.53 3.04 1.54"}}, "at the Al vacancy": {"lone vacancy's formation energy, eV": {"r²SCAN": 2.05, "r²SCAN+rVV10": 2.14, "PBEsol": 2.15, "RPBE": 1.8}, "solution energy, with the making of the vacancy, eV": {"from P₂ gas": {"static": {"r²SCAN": 1.84, "r²SCAN+rVV10": 1.62, "PBEsol": 1.14, "RPBE": 1.86}, "with zero-point energies": {"r²SCAN": 1.86, "r²SCAN+rVV10": 1.64, "PBEsol": 1.16, "RPBE": 1.88}}, "from PH₃, leaving H₂": {"static": {"r²SCAN": 2.82, "r²SCAN+rVV10": 2.6, "PBEsol": 2.21, "RPBE": 2.67}, "with zero-point energies": {"r²SCAN": 2.62, "r²SCAN+rVV10": 2.4, "PBEsol": 2.02, "RPBE": 2.48}}}, "binding energy, eV": {"static": {"r²SCAN": 5.12, "r²SCAN+rVV10": 5.36, "PBEsol": 5.32, "RPBE": 4.38}, "with zero-point energies": {"r²SCAN": 5.16, "r²SCAN+rVV10": 5.4, "PBEsol": 5.36, "RPBE": 4.42}}, "agreement": "r²SCAN, r²SCAN+rVV10, PBEsol and RPBE put the static binding energy from 4.38 to 5.36 eV, a spread of 19% of r²SCAN's value.", "log₁₀ of the vacancies per host atom that would trap half of the guests": {"100 °C": {"r²SCAN": -69.3, "r²SCAN+rVV10": -72.6, "PBEsol": -72.1, "RPBE": -59.4}, "400 °C": {"r²SCAN": -38.4, "r²SCAN+rVV10": -40.3, "PBEsol": -40.0, "RPBE": -32.9}, "800 °C": {"r²SCAN": -24.1, "r²SCAN+rVV10": -25.3, "PBEsol": -25.1, "RPBE": -20.7}}, "in r²SCAN": {"form": "The guest is on a site of Al, 0.0 Å from its centre.", "guest's nearest atoms' distances, Å": {"Rh": [2.51, 2.51, 2.51, 2.51, 2.51, 2.51, 2.51, 2.51], "Al": [3.04, 3.04, 3.04, 3.04, 3.04, 3.04]}, "guest's Bader charge, e": -0.16, "guest's Bader volume, Å³": 12.7, "quanta of the guest's vibrations, meV": [27, 27, 27], "relaxation volume, Å³": -0.5, "strain energy of the fixed cell, eV": 0.0, "atoms around the guest (x y z from it, Å)": "Rh 1.45 -1.45 -1.45; Rh -1.45 1.45 -1.45; Rh 1.45 1.45 1.45; Rh -1.45 -1.45 -1.45; Rh 1.45 -1.45 1.45; Rh -1.45 1.45 1.45; Rh -1.45 -1.45 1.45; Rh 1.45 1.45 -1.45; Al 0.00 -3.04 0.00; Al 0.00 0.00 3.04; Al -3.04 0.00 0.00; Al 0.00 0.00 -3.04; Al 3.04 0.00 0.00; Al 0.00 3.04 0.00"}}, "at the Rh vacancy": {"lone vacancy's formation energy, eV": {"r²SCAN": 1.96, "r²SCAN+rVV10": 2.02, "PBEsol": 1.9, "RPBE": 1.78}, "solution energy, with the making of the vacancy, eV": {"from P₂ gas": {"static": {"r²SCAN": 2.87, "r²SCAN+rVV10": 2.67, "PBEsol": 2.15, "RPBE": 2.68}, "with zero-point energies": {"r²SCAN": 2.88, "r²SCAN+rVV10": 2.68, "PBEsol": 2.16, "RPBE": 2.7}}, "from PH₃, leaving H₂": {"static": {"r²SCAN": 3.84, "r²SCAN+rVV10": 3.65, "PBEsol": 3.22, "RPBE": 3.49}, "with zero-point energies": {"r²SCAN": 3.63, "r²SCAN+rVV10": 3.44, "PBEsol": 3.02, "RPBE": 3.3}}}, "binding energy, eV": {"static": {"r²SCAN": 4.01, "r²SCAN+rVV10": 4.19, "PBEsol": 4.07, "RPBE": 3.54}, "with zero-point energies": {"r²SCAN": 4.05, "r²SCAN+rVV10": 4.24, "PBEsol": 4.11, "RPBE": 3.58}}, "agreement": "r²SCAN, r²SCAN+rVV10, PBEsol and RPBE put the static binding energy from 3.54 to 4.19 eV, a spread of 16% of r²SCAN's value.", "log₁₀ of the vacancies per host atom that would trap half of the guests": {"100 °C": {"r²SCAN": -54.5, "r²SCAN+rVV10": -57.0, "PBEsol": -55.3, "RPBE": -48.2}, "400 °C": {"r²SCAN": -30.3, "r²SCAN+rVV10": -31.7, "PBEsol": -30.7, "RPBE": -26.8}, "800 °C": {"r²SCAN": -19.1, "r²SCAN+rVV10": -20.0, "PBEsol": -19.4, "RPBE": -16.9}}, "in r²SCAN": {"form": "The guest is on a site of Rh, 0.0 Å from its centre.", "guest's nearest atoms' distances, Å": {"Al": [2.6, 2.6, 2.6, 2.6, 2.6, 2.6, 2.6, 2.6], "Rh": [3.01, 3.01, 3.01, 3.01, 3.01, 3.01]}, "guest's Bader charge, e": -1.59, "guest's Bader volume, Å³": 19.7, "quanta of the guest's vibrations, meV": [24, 24, 24], "relaxation volume, Å³": 3.4, "strain energy of the fixed cell, eV": 0.01, "atoms around the guest (x y z from it, Å)": "Al -1.50 1.50 1.50; Al 1.50 -1.50 1.50; Al -1.50 -1.50 -1.50; Al -1.50 -1.50 1.50; Al 1.50 1.50 -1.50; Al 1.50 1.50 1.50; Al -1.50 1.50 -1.50; Al 1.50 -1.50 -1.50; Rh 0.00 0.00 3.01; Rh -3.01 0.00 0.00; Rh 0.00 -3.01 0.00; Rh 0.00 3.01 0.00; Rh 0.00 0.00 -3.01; Rh 3.01 0.00 0.00"}}}, "notes_on_the_results": {"doubts": ["The fixed cell holds 0.30 eV of strain with the lowest interstitial, and in a larger one its energy would probably be lower by half of that or more."]}, "run_times": ["a perfect crystal, relaxed in r²SCAN in VASP, 4 runs (1 to 2 atoms): 44 to 87 s each on 32 vCPUs (AMD EPYC, Intel Xeon).", "a perfect crystal, relaxed in PBEsol in VASP, 3 runs (1 to 2 atoms): 27 to 45 s each on 32 vCPUs (AMD EPYC).", "a perfect crystal, relaxed in RPBE in VASP, 3 runs (1 to 2 atoms): 27 to 59 s each on 32 vCPUs (AMD EPYC).", "a perfect crystal, relaxed in r²SCAN+rVV10 in VASP, 3 runs (1 to 2 atoms): 52 to 92 s each on 32 vCPUs (AMD EPYC).", "a reference gas, relaxed in r²SCAN in VASP, with its vibrations, 3 runs (2 to 4 atoms): 186 to 377 s each on 16 vCPUs (AMD EPYC).", "a reference gas, relaxed in PBEsol in VASP, with its vibrations, 3 runs (2 to 4 atoms): 65 to 195 s each on 16 vCPUs (AMD EPYC, Intel Xeon).", "a reference gas, relaxed in RPBE in VASP, with its vibrations, 3 runs (2 to 4 atoms): 90 to 153 s each on 16 vCPUs (AMD EPYC).", "a reference gas, relaxed in r²SCAN+rVV10 in VASP, with its vibrations, 3 runs (2 to 4 atoms): 446 to 859 s each on 16 vCPUs (AMD EPYC).", "single points in r²SCAN and r²SCAN+rVV10 in VASP, with Bader charges by critic2, and r²SCAN's levels on the fine mesh, 7 runs (107 to 109 atoms): 1,812 to 4,483 s each on 32 vCPUs (AMD EPYC).", "a PBEsol single point in VASP, on the coarse mesh, 7 runs (107 to 109 atoms): 552 to 939 s each on 16 vCPUs (AMD EPYC, Intel Xeon).", "a RPBE single point in VASP, on the coarse mesh, 7 runs (107 to 109 atoms): 610 to 1,059 s each on 16 vCPUs (AMD EPYC, Intel Xeon).", "a search for forms and paths with the learned potential PET-OMat-S 1.0, which only proposes structures (109 atoms): 600 s on 8 vCPUs (AMD EPYC).", "a search for forms and paths with the learned potential PET-MAD-S 1.6, which only proposes structures (109 atoms): 659 s on 8 vCPUs (AMD EPYC).", "the choice of the next runs, with any further paths from the learned potential PET-OMat-S 1.0, 3 runs: 2 to 3 s each on 4 vCPUs (AMD EPYC).", "a r²SCAN single point in VASP, to screen a proposed structure, 7 runs (107 to 109 atoms): 428 to 622 s each on 16 vCPUs (AMD EPYC, Intel Xeon).", "a r²SCAN relaxation in VASP, with the guest's force constants, 3 runs (108 to 109 atoms): 1,050 to 1,374 s each on 32 vCPUs (AMD EPYC, Intel Xeon).", "a r²SCAN search for a saddle in VASP, with the guest's force constants and a descent to its ends (109 atoms): 1,712 s on 32 vCPUs (AMD EPYC).", "PBEsol single points in VASP, with and without spin, 4 runs (108 to 109 atoms): 869 to 1,119 s each on 16 vCPUs (AMD EPYC, Intel Xeon).", "a search for single sites' forms with the learned potential PET-MAD-S 1.6, which only proposes structures, 2 runs (107 atoms): 207 to 597 s each on 4 vCPUs (AMD EPYC).", "a search for single sites' forms with the learned potential PET-OMat-S 1.0, which only proposes structures, 2 runs (107 atoms): 274 to 475 s each on 4 vCPUs (AMD EPYC).", "a r²SCAN relaxation in VASP, 2 runs (107 atoms): 581 to 623 s each on 32 vCPUs (AMD EPYC, Intel Xeon).", "a search for the guest's forms at a vacancy with the learned potential PET-OMat-S 1.0, which only proposes structures, 4 runs (108 atoms): 58 to 206 s each on 8 vCPUs (AMD EPYC, Intel Xeon).", "a search for the guest's forms at a vacancy with the learned potential PET-MAD-S 1.6, which only proposes structures, 2 runs (108 atoms): 234 to 395 s each on 8 vCPUs (AMD EPYC)."]}